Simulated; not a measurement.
{"property": "segregation of a dopant, solute or vacancy to a planar fault", "host": "Mo", "host_structure": "bcc", "fault": "top of the slip by 1/2[1 1 -1] on (1 1 2)", "guest": "Ir on a site of Mo", "series": ["Guests on sites of Mo at the top of the slip by 1/2[1 1 -1] on (1 1 2) in bcc Mo"], "definition": "A segregation energy is that of the cell with the guest at a site, less that with it at the reference, 11.0 Å from the fault's middle. A negative one means that the fault binds the guest. The crystal has slipped by 0.43 of the vector, where its energy is highest, so a negative one lowers the barrier to slip.", "method": "r²SCAN, with plane waves and PAW, in a fixed periodic cell of 102 sites, in which the faults lie 22 Å apart and the guest 8.9 Å from its images. The learned potential PET-MAD, which knows no charge, relaxed 15 starts, with the guest or its neighbours pushed off each site. r²SCAN relaxed every atom, from each ideal site, keeping each start's symmetry, with each atomic plane's centre held sideways. The plane waves faded out smoothly about a cutoff of 570 eV, with Gaussian smearing of 0.2 eV, and energies are taken to zero width. It was relaxed on 4×4×1 k-points, and its energy is on 7×7×2. The DFT code's search for lower electronic states ran on each final structure, on the coarser mesh, and included magnetic ones. PBEsol and RPBE repeated the main sites as single points on r²SCAN's structures, at 330 and 330 eV. The structures were scaled by 0.993 for PBEsol and 1.008 for RPBE, which brings the pure host to that functional's own volume. There is no spin–orbit coupling, and no vibration or temperature. Neighbours are listed out to 3.33 Å, or to 1.22 times the nearest one's distance if that is more.", "known_errors": "These segregation energies haven't been checked against measurements. Wider or longer cells, or denser k-meshes, moved the energies of ten substitutional solutes in nonmagnetic elemental metals by 0.005 eV (5%) on average, and at most by 0.02. Larger cells weren't tried in compounds. A search with three times the starts and no symmetry changed one of 13 cases drawn at random, none of them an interstitial, by over 0.01 eV. That was Ni in TiN, by 0.06, which can leave its site in several directions. A metal's expansion is an estimate, corrected by the finer mesh's stress and a guessed stiffness, and can differ by 0.05 Å from its relaxed structure's.", "segregation_energy_on_the_site_nearest_the_fault's_middle_eV": {"r2SCAN": -0.92, "PBEsol": -0.91, "RPBE": -0.883}, "agreement": "The methods agree on the sign. They span 0.037, or 4% of their mean size.", "sites": [{"height_ang": -0.75, "segregation_energy_eV": {"r2SCAN": -0.92, "PBEsol": -0.91, "RPBE": -0.883}, "r2SCAN": {"without_the_guest": {"neighbours_ang": "2 Mo at 2.701, 3 Mo at 2.724, 2 Mo at 2.729, 1 Mo at 2.857, 3 Mo at 3.147", "bader_charge_e": -0.03}, "neighbours_ang": "1 Mo at 2.630, 1 Mo at 2.683, 2 Mo at 2.696, 2 Mo at 2.707, 1 Mo at 2.836, 1 Mo at 2.869, 2 Mo at 3.053, 1 Mo at 3.069", "move_off_the_site_ang": 0.12, "bader_charge_e": -1.32, "segregation_on_the_coarser_mesh_eV": -0.929}}, {"height_ang": -2.03, "segregation_energy_eV": {"r2SCAN": -0.591, "PBEsol": -0.559, "RPBE": -0.546}, "r2SCAN": {"without_the_guest": {"neighbours_ang": "1 Mo at 2.715, 4 Mo at 2.727, 2 Mo at 2.730, 1 Mo at 2.857, 1 Mo at 3.139, 4 Mo at 3.150", "bader_charge_e": 0.02}, "neighbours_ang": "1 Mo at 2.706, 2 Mo at 2.729, 1 Mo at 2.749, 1 Mo at 2.765, 2 Mo at 2.789, 1 Mo at 2.823, 1 Mo at 3.075, 2 Mo at 3.101, 2 Mo at 3.110", "move_off_the_site_ang": 0.04, "bader_charge_e": -1.35, "segregation_on_the_coarser_mesh_eV": -0.593}}, {"height_ang": -3.32, "segregation_energy_eV": {"r2SCAN": -0.161}, "r2SCAN": {"without_the_guest": {"neighbours_ang": "1 Mo at 2.715, 3 Mo at 2.722, 4 Mo at 2.730, 1 Mo at 3.139, 3 Mo at 3.145, 2 Mo at 3.152", "bader_charge_e": 0.01}, "neighbours_ang": "1 Mo at 2.748, 5 Mo at 2.755, 1 Mo at 2.765, 1 Mo at 2.773, 1 Mo at 3.077, 3 Mo at 3.100, 2 Mo at 3.118", "move_off_the_site_ang": 0.02, "bader_charge_e": -1.37, "segregation_on_the_coarser_mesh_eV": -0.151}}, {"height_ang": -9.74, "segregation_energy_eV": {"r2SCAN": 0.016}, "r2SCAN": {"without_the_guest": {"neighbours_ang": "7 Mo at 2.728, 1 Mo at 2.732, 5 Mo at 3.150, 1 Mo at 3.154", "bader_charge_e": 0.0}, "neighbours_ang": "4 Mo at 2.759, 4 Mo at 2.765, 1 Mo at 3.098, 4 Mo at 3.109, 1 Mo at 3.113", "move_off_the_site_ang": 0.0, "bader_charge_e": -1.39, "segregation_on_the_coarser_mesh_eV": 0.003}}, {"height_ang": -11.03, "role": "the reference", "stands_at_eV": 0.0, "r2SCAN": {"without_the_guest": {"neighbours_ang": "8 Mo at 2.729, 6 Mo at 3.150", "bader_charge_e": 0.0}, "neighbours_ang": "6 Mo at 2.761, 2 Mo at 2.765, 2 Mo at 3.102, 4 Mo at 3.109", "move_off_the_site_ang": 0.0, "bader_charge_e": -1.39}}], "relaxation_volume_at_the_reference_from_the_cell's_pressure_r2SCAN_ang3": -1.3, "clean_fault_r2SCAN": {"energy_mJ_per_m2": 1591, "expansion_along_the_normal_ang": 0.18, "volume_for_each_site_ang3": 15.77}, "perfect_crystal_r2SCAN": {"space_group": "Im-3m (229)", "unstrained_cell_to_which_the_indices_refer": {"a_ang": 3.151, "b_ang": 3.151, "c_ang": 3.151, "alpha": 90.0, "beta": 90.0, "gamma": 90.0}, "bulk_modulus_at_fixed_shape_and_sites_GPa": 272}, "structures_r2SCAN": {"about": "The atoms are those nearest the guest, in Å from it, with z along the fault's normal.", "cell_ang": [[0.0, -8.912, 0.0], [8.186, 4.456, 0.0], [0.646, -2.228, 22.051]], "at_a_height_of_-0.75_ang": ["Ir 0.000 0.000 0.000", "Mo 0.855 -0.001 -2.487", "Mo 2.680 -0.002 0.132", "Mo -0.357 2.166 1.563", "Mo -0.359 -2.168 1.562", "Mo -0.974 2.246 -1.154", "Mo -0.970 -2.246 -1.158", "Mo -2.833 -0.005 0.132", "Mo 0.594 0.000 2.807", "Mo 1.749 2.211 -1.168", "Mo 1.749 -2.214 -1.169", "Mo -1.864 -0.001 -2.439", "Mo -2.156 0.000 2.922", "Mo 2.416 -2.273 1.620", "Mo 2.422 2.271 1.619", "Mo -3.037 -2.221 1.607", "Mo -3.040 2.221 1.602", "Mo 3.572 -0.001 -2.450", "Mo -0.062 2.224 -3.731", "Mo -0.062 -2.226 -3.731", "Mo 3.302 -0.001 2.864", "Mo -0.071 -4.456 0.115", "Mo -3.691 2.228 -1.172", "Mo -3.693 -2.231 -1.171", "Mo -1.228 2.219 4.152", "Mo -1.228 -2.222 4.153", "Mo 1.488 2.225 4.152", "Mo 1.488 -2.226 4.154"], "at_the_reference": ["Ir 0.000 0.000 0.000", "Mo 0.908 2.258 1.301", "Mo -0.908 -2.258 -1.301", "Mo 0.909 -2.259 1.302", "Mo -0.909 2.259 -1.302", "Mo 0.917 0.000 -2.605", "Mo -0.917 0.000 2.605", "Mo 2.765 0.000 -0.002", "Mo -2.765 0.000 0.002", "Mo 1.793 0.001 2.531", "Mo -1.793 -0.001 -2.531", "Mo 1.804 -2.193 -1.265", "Mo -1.804 2.193 1.265", "Mo 1.805 2.193 -1.265", "Mo -1.805 -2.193 1.265", "Mo 3.625 -2.224 1.283", "Mo -3.625 2.224 -1.283", "Mo 3.625 2.225 1.285", "Mo -3.625 -2.225 -1.285", "Mo 0.001 -2.226 -3.855", "Mo -3.637 0.000 2.568", "Mo 3.637 0.000 -2.568", "Mo -0.001 2.226 3.855", "Mo 0.001 2.226 -3.855", "Mo -0.001 -2.226 3.855", "Mo 0.000 -4.456 0.000"]}, "run_times": ["r²SCAN relaxation of the perfect crystal, in the DFT code (1 atoms): 13 s on 8 vCPUs (AMD EPYC).", "r²SCAN single points of the perfect crystal, in the DFT code, in which at least one calculation stopped for want of memory (17 atoms): 650 s on 8 vCPUs (AMD EPYC).", "r²SCAN relaxations and single points along a slip, in the DFT code, 2 runs (17 atoms): 301 to 2,166 s each on 16 vCPUs (AMD EPYC).", "a search of a guest's sites and forms on the learned potential PET-MAD (102 atoms): 49 s on 16 vCPUs (AMD EPYC).", "r²SCAN runs of the wide cell without a guest, in the DFT code, 2 runs (102 atoms): 286 to 820 s each on 16 vCPUs (AMD EPYC).", "r²SCAN relaxation and single point of a guest at one site, in the DFT code, 5 runs (102 atoms): 2,079 to 4,191 s each on 16 vCPUs (Intel Xeon, Intel Xeon 6975P-C).", "PBEsol search for the perfect crystal's volume, in the DFT code (1 atoms): 5 s on 8 vCPUs (AMD EPYC).", "PBEsol single points on r²SCAN's structures, in the DFT code, 3 runs (102 atoms): 690 to 946 s each on 16 vCPUs (AMD EPYC 9755, Intel Xeon Platinum 8488C).", "RPBE search for the perfect crystal's volume, in the DFT code (1 atoms): 6 s on 8 vCPUs (AMD EPYC).", "RPBE single points on r²SCAN's structures, in the DFT code, 3 runs (102 atoms): 695 to 1,119 s each on 16 vCPUs (AMD EPYC, AMD EPYC 9755)."]}